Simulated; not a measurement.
{"material": "P4/nmm SnO(001) on Pm-3m SrTiO₃(100)", "family": "junctions of semiconductors and insulators", "design": {"substrate": "SrTiO3", "film": "SnO", "fit": 1}, "method": "One abrupt interface between two stoichiometric slabs in vacuum, at 0 K, with the film strained to the substrate. Indices are on the axes of each space group's standard setting. Each crystal was relaxed beforehand in r²SCAN+rVV10 in VASP. The learned potential PET-MAD ranked its faces and endings, and with D3 chose the arrangement, and but for magnetic metals and some other magnets set the film's thinning and inner displacements and each slab's far face, which DFT holds as they are. r²SCAN+rVV10 in our DFT code (PAW, 480 eV, dipole correction) relaxed up to 6 Å on each side of the interface, and the same atoms of each slab alone, for up to three pairs of endings. The values are those of the pair with the highest work of separation less the cost of its two cuts, which is the potential's less what the bare slabs gain in DFT. Band edges are those of the unstrained bulk crystals in HSE06, plus any spin–orbit shift from r²SCAN in VASP, lined up by the atoms' potentials in each slab's middle, and followed to the interface along any field there.", "check_against_measurements": {"summary": "The valence offsets were compared with published measurements on 103 pairs, whatever face was measured, and the conduction offsets on 40, many of them derived from measured gaps. They were 0.91 and 0.93 eV off (root mean square). Half of the valence offsets were within 0.38 eV, but 19 missed by over 1 eV, and the worst by 3.9 eV. Sorted afterwards, those with a face that is said to be made neutral by a partly filled plane, or with a warning of a field, did no better than predicting no change, and those with a gap of over 6 eV were about 1.2 eV off. The work and the dipole are unchecked. About a fifth of the library was added after this comparison: most of its magnets, ordered alloys and semimetals, every crystal of over 24 atoms, and those with Pr, Nd or a noble gas.", "properties": {"valence offset": {"bar": "missed, with a mean error in a change of 0.92 eV, against a bar of 0.35 and 1.76 for predicting no change", "least_change_taken_as_resolved": "0.95 eV"}, "conduction offset": {"bar": "missed, with a mean error in a change of 0.70 eV, against a bar of 0.35 and 1.42 for predicting no change", "least_change_taken_as_resolved": "0.95 eV"}}}, "warnings": ["Nothing tests how far the two crystals would react in time, or whether this interface could be grown. Other faces, endings or oxygen contents can give very different values."], "caution": "Some of these results are doubtful; see the notes after them.", "substrate": {"formula": "SrTiO3", "space_group": "Pm-3m", "lattice_lengths_A": [3.902, 3.902, 3.902], "face": "(100)", "cells_in_the_ending": 1, "outer_planes_before_relaxing": "TiO₂, SrO at 2.0 Å", "on_the_relaxed_bare_face": "each element's outermost atom lies at a depth of 0.0 Å for O, 0.1 Å for Ti and 1.8 Å for Sr", "hse06_gap_eV": 3.34, "r2scan_rvv10_gap_without_spin_orbit_coupling_eV": 2.27, "spin_orbit_coupling_included": true, "bare_ionisation_energy_eV": 7.15, "bare_electron_affinity_eV": 3.81}, "film": {"formula": "SnO", "space_group": "P4/nmm", "lattice_lengths_A": [3.797, 3.797, 4.771], "face": "(001)", "cells_in_the_ending": 1, "outer_planes_before_relaxing": "Sn, O₂ at 1.2 Å, Sn at 2.3 Å", "on_the_relaxed_bare_face": "each element's outermost atom lies at a depth of 0.0 Å for Sn and 1.1 Å for O", "note": "The lattice lengths are the unstrained crystal's, and the bare levels the strained film's.", "hse06_gap_eV": 0.24, "r2scan_rvv10_gap_without_spin_orbit_coupling_eV": -0.01, "spin_orbit_coupling_included": true, "bare_ionisation_energy_eV": 4.29, "bare_electron_affinity_eV": 4.05}, "fit": "1 cell of SnO(001) on 1 of SrTiO₃(100), with [010] along [010], in 15.2 Å² and 45 atoms; the film is strained by +2.8% and +2.8% in the plane and −0.8% along its normal", "values": {"valence_offset_eV": 1.8, "conduction_offset_eV": -1.29, "work_of_separation_J_per_m2": 0.58, "shortest_distance_across_A": 3.03, "interface_dipole_eV": -1.05, "alignment": "straddling (type I), with the lower conduction edge in SnO and the higher valence edge in SnO"}, "standard_errors": {}, "definitions": {"valence_offset_eV": "The film's valence edge less the substrate's.", "conduction_offset_eV": "The film's conduction edge less the substrate's.", "work_of_separation_J_per_m2": "The energy to part the interface into two relaxed slabs, with the film still strained.", "shortest_distance_across_A": "The shortest distance between an atom of the substrate and one of the film.", "interface_dipole_eV": "How far joining raises the film's levels against the substrate's, from where a common vacuum level puts them."}, "search": ["the learned potential PET-MAD, with D3's dispersion, relaxed 32 placings of 2 pairs of endings, and has a work of separation of 0.56 J/m² for this one", "SrTiO₃ ends, before relaxing and in one cell of its face, in TiO₂, SrO at 2.0 Å", "SnO ends, before relaxing and in one cell of its face, in Sn, O₂ at 1.2 Å, Sn at 2.3 Å"], "other_endings": ["in the same DFT with SrTiO₃ ending in SrO, TiO₂ at 2.0 Å, which ranks 0.22 J/m² behind: valence offset +0.58 eV, conduction offset −2.51 eV, dipole +0.27 eV and work of separation 0.37 J/m², with a bare ionisation energy of 4.60 eV for SrTiO₃ and Sn–Sr nearest across (its joined cell's furthest atom, of Sr, moved 0.21 Å; less sure, for a field in a slab)"], "bonding": "shortest distance across 3.03 Å (Sn–Ti, the film's atom first); contacts within 1.17 times their covalent radii and 0.7 Å of both atoms' shortest: Sn–Ti 6.6 per nm² at 3.03 Å", "structure": {"cell_A": [[3.902, 0.0, 0.0], [0.0, 3.902, 0.0], [0.0, 0.0, 56.0]], "symbols": "Sr O Ti O O Sr O Ti O O Sr O Ti O O Sr O Ti O O Sr O Ti O O Sn O O Sn Sn O O Sn Sn O O Sn Sn O O Sn Sn O O Sn", "substrate_atoms": 25, "positions_from_the_learned_potential_A": [[0.0, 0.0, 7.25], [1.95, 1.95, 7.05], [1.95, 1.95, 8.95], [3.9, 1.95, 8.99], [1.95, 3.9, 8.99], [0.0, 0.0, 11.0], [1.95, 1.95, 10.96], [1.95, 1.95, 12.89], [0.0, 1.95, 12.89], [1.95, 0.0, 12.89], [0.0, 0.0, 14.84], [1.95, 1.95, 14.84], [1.95, 1.95, 16.79], [0.0, 1.95, 16.79], [1.95, 0.0, 16.79], [0.0, 0.0, 18.75], [1.95, 1.95, 18.75], [1.9, 1.92, 20.68], [0.02, 1.97, 20.69], [1.98, 0.02, 20.68], [3.86, 3.87, 22.73], [1.97, 1.97, 22.63], [1.87, 1.88, 24.5], [0.04, 1.98, 24.56], [1.98, 0.04, 24.57], [0.03, 0.05, 48.95], [1.98, 0.05, 47.83], [0.03, 2.0, 47.83], [1.98, 2.0, 46.71], [0.03, 0.04, 44.06], [1.98, 0.04, 42.95], [0.03, 1.99, 42.95], [1.98, 1.99, 41.82], [0.03, 0.04, 39.33], [1.98, 0.04, 38.21], [0.03, 1.99, 38.21], [1.98, 1.99, 37.09], [0.03, 0.04, 34.6], [1.98, 0.04, 33.48], [0.03, 1.99, 33.48], [1.98, 1.99, 32.36], [0.03, 0.05, 29.73], [1.98, 0.04, 28.6], [0.03, 2.0, 28.61], [1.99, 2.0, 27.52]], "relaxed_positions_A": [[0.0, 0.0, 7.25], [1.95, 1.95, 7.05], [1.95, 1.95, 8.95], [3.9, 1.95, 8.99], [1.95, 3.9, 8.99], [0.0, 0.0, 11.0], [1.95, 1.95, 10.96], [1.95, 1.95, 12.89], [0.0, 1.95, 12.89], [1.95, 0.0, 12.89], [0.0, 0.0, 14.84], [1.95, 1.95, 14.84], [1.95, 1.95, 16.79], [0.0, 1.95, 16.79], [1.95, 0.0, 16.79], [0.0, 0.0, 18.75], [1.95, 1.95, 18.75], [1.93, 1.93, 20.68], [0.01, 1.96, 20.69], [1.96, 0.01, 20.69], [3.87, 3.87, 22.73], [1.97, 1.97, 22.64], [1.89, 1.89, 24.5], [0.04, 1.98, 24.57], [1.98, 0.04, 24.57], [0.04, 0.05, 48.82], [1.99, 0.05, 47.7], [0.03, 2.0, 47.7], [1.99, 2.01, 46.57], [0.04, 0.05, 43.93], [1.99, 0.05, 42.81], [0.04, 2.0, 42.81], [1.99, 2.0, 41.69], [0.04, 0.05, 39.2], [1.99, 0.05, 38.08], [0.04, 2.0, 38.08], [1.99, 2.0, 36.96], [0.04, 0.05, 34.46], [1.99, 0.05, 33.34], [0.04, 2.0, 33.34], [1.99, 2.0, 32.22], [0.04, 0.05, 29.75], [1.99, 0.05, 28.64], [0.04, 2.0, 28.64], [2.0, 2.0, 27.53]], "largest_force_eV_per_A": 0.057}, "notes_on_the_results": {"warnings": ["r²SCAN all but closes SnO's gap, so its edges are less sure."]}, "run_times": ["structure search with the learned potential PET-MAD and D3 (45 atoms): 131 s on 16 vCPUs (AMD EPYC).", "r²SCAN+rVV10 potentials and edges of a bulk crystal in our DFT code, 2 runs (4 to 5 atoms): 4 to 7 s each on 16 vCPUs (AMD EPYC, Intel Xeon).", "HSE06 band edges of a bulk crystal in our DFT code, 2 runs (4 to 5 atoms): 5 to 8 s each on 16 vCPUs (AMD EPYC, Intel Xeon).", "r²SCAN+rVV10 relaxation of a slab in our DFT code, 5 runs (20 to 45 atoms): 16 to 149 s each on 16 vCPUs (AMD EPYC, Intel Xeon).", "r²SCAN+rVV10 single point of a slab in our DFT code, 5 runs (20 to 45 atoms): 11 to 53 s each on 16 vCPUs (AMD EPYC, Intel Xeon)."]}